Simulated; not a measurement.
{"capacitor": "A film of wurtzite Al₀.₆₇Sc₀.₃₃N (0001), 8 cation planes thick, at the polar bulk's lattice, between Si-ended NiSi₂(111) electrodes, polarised upwards, with one N moved from the film's outermost layer into the electrode at the top face", "model": "It's a periodic stack at 0 K, which starts as one domain with abrupt, coherent interfaces, though the search may move their outermost anions. One slab of the electrode joins the film's top to the next image's bottom, which shorts the capacitor. The cell's area is 82.9 Å², each plane has 9 of the film's cations, and the electrodes are strained onto it. The alloy is one ordered arrangement, with the same composition in every layer, and its rarer cations in zigzag chains of neighbours across the film, so its gap can differ from a random alloy's. Unless a change is named, the film starts stoichiometric, in whole bilayers. Polarisation is counted from the flat, layered form's, so it points to the metal-polar face.", "method": "Plane-wave PAW DFT in VASP 6.6.1 at 520 eV, with 2 irreducible k-points, Gaussian smearing of 0.15 eV and no spin. For each face the learned potential PET-MAD proposed structures, from a basin-hopping search of the registry and the outermost atoms' places, at one orientation of the electrode. Where it found several low ones, they were ranked by three DFT steps each, in a film of 6 cation planes whose middle was held as in the bulk. The whole stack's atoms and its third cell vector were then relaxed in r²SCAN+rVV10, with PET-MAD proposing the steps. Every other method is a single point on that structure. In that relaxed stack PET-MAD tried 9 anions to take and 24 places for the atom. After three DFT steps its best starts had 0.00 eV and 0.02 eV over the one that was relaxed in r²SCAN+rVV10, as a neutral cell. The defect repeats every 83 Å² (1.2×10¹⁴ cm⁻²), with its nearest image 9.8 Å away. A defect can trade electrons with the electrodes, and a charged one is then a sheet of charge, which can cost more than a dilute one would. No atom enters or leaves the cell. Where atoms took each other's sites, the defect is given where it ended. The emptied site is carried with the cation planes beside it. The bands' shifts are those of the electrostatic potential at the cations. A barrier is the distance from the Fermi level to the film's band edge, extrapolated to its outermost cations along the straight line of the electrostatic potential at its middle's atoms, whose slope is the field. In a polar (001) fluorite that line is fitted with a tail from each face, which falls to 31% a plane, so its field is the one that the middle would have without the faces' distortions. r²SCAN+rVV10's edges are those of a crystal that repeats the film's middle, on a Γ-centred mesh and without spin–orbit coupling. A layer's offset is null where it lacks a fifth or more of the bulk's anions.", "known_errors": "These energies have no measured values to be checked against. Faces of nearly the same energy can have very different barriers, and the search can miss a lower one. Between HfO₂, Hf₀.₅Zr₀.₅O₂ and ZrO₂ on one electrode, beyond the usual shift between those films, 30% of the barriers differed by over 0.25 eV (14% of their mean), and the worst by 2.5 eV, which can reverse the change on switching. So such a difference may come from the face that was found, and not from the film or electrode.", "numerical_checks": "The relaxation took 6 DFT points, and left a largest force of 0.024 eV/Å. A single point with spin ended with no moment over 0.05 µB.", "the_film's_bulk": {"lattice": "stress-free", "atoms_in_its_cell": 12, "that_cell's_r²SCAN+rVV10_edges_A": [5.636, 5.657, 4.96], "angles_deg": [90.0, 90.0, 119.9], "gaps_eV": {"r²SCAN+rVV10": 3.28, "PBEsol": 2.8, "LDA": 2.75, "RPBE": 2.94, "TASK": 3.93, "HSE06": 4.2}, "the_polar_phase's_r²SCAN+rVV10_polarisation_across_the_film_uC_per_cm2": 106.3, "its_PBEsol_optical_permittivity": 5.7}, "the_electrodes": {"crystal": "fluorite-type NiSi₂", "face": "Si-ended NiSi₂(111)", "r²SCAN+rVV10_bulk_a_b_c_A": [5.373, 5.373, 5.373], "principal_strains_to_fit_the_film_percent": [-2.4, -2.9], "atomic_planes": 9, "atoms_in_its_first_plane": {"Si": 7}}, "energy_to_make_it_eV": {"r²SCAN+rVV10": 4.77, "PBEsol": 4.13, "LDA": 4.13, "RPBE": 4.27, "the_methods_agree_in_sign": "yes", "PBEsol_on_a_finer_k-mesh": 3.93}, "without_the_defect": {"outcome": "It stays polar, with 100% of the bulk's polarisation across its middle.", "r²SCAN+rVV10_barriers_at_the_bottom_and_top_eV": {"for_electrons": [1.22, 1.35], "for_holes": [2.08, 1.95]}, "r²SCAN+rVV10_upward_field_MV_per_cm": 0.7}, "r²SCAN+rVV10_surroundings": {"the_emptied_site": {"height_above_the_bottom_cation_plane_A": 16.9, "its_nearest_atoms_before_A": "Al 1.90; Al 1.91; Sc 2.11; Sc 2.14", "and_after_A": "Al 2.20; Sc 2.38; Al 2.40; Si 2.42; Sc 2.47"}, "the_moved_or_added_atom": {"height_above_the_bottom_cation_plane_A": 22.27, "its_nearest_atoms_A": "Si 1.73; Si 1.80; Si 1.82; Ni 1.99; Si 2.77; Ni 2.94; Ni 2.99", "Bader_charge_e": -2.18, "depth_past_the_electrode's_first_plane_of_metal_A": 2.55}, "electrons_that_the_electrode's_own_atoms_gain_at_the_bottom_and_top_by_Bader": [-0.11, -0.65], "cation_planes_from_the_bottom": {"height_A": [0.0, 2.47, 4.96, 7.44, 9.92, 12.4, 14.85, 17.49], "cations'_offset_above_their_layer's_anions_A": [0.46, 0.51, 0.49, 0.49, 0.5, 0.49, 0.48, 0.64], "that_offset_in_the_bulk_A": [0.5, 0.5, 0.5, 0.5, 0.5, 0.5, 0.5, 0.5], "states_at_the_Fermi_level_per_eV_and_cation": [0.0085, 0.00098, 0.00014, 4.8e-05, 0.0003, 0.001, 0.0076, 0.043], "cations'_mean_Bader_charge_e": [2.22, 2.23, 2.23, 2.23, 2.23, 2.22, 2.22, 2.08], "that_offset_without_the_defect_A": [0.48, 0.52, 0.51, 0.51, 0.51, 0.5, 0.5, 0.55], "the_defect's_shift_of_the_bands_against_the_Fermi_level_eV": [-0.07, -0.12, -0.19, -0.25, -0.33, -0.37, -0.38, -0.26]}}, "r²SCAN+rVV10_structure": {"formula": "Al48N72Sc24Si42Ni21", "cell_A": [[0.0, 9.81, 0.0], [-8.455, 4.905, 0.0], [-2.976, 3.361, 30.189]], "only_these_atoms_are_printed": "those within 4.5 Å of the defect", "the_emptied_site_x_y_z_A": [-0.12, 0.21, 16.9], "atoms_x_y_z_A": "N -1.02 8.14 14.31; N -6.64 8.08 14.32; N -0.99 1.91 14.33; N -6.39 4.98 14.42; Sc -8.45 5.01 14.52; N -3.56 9.94 14.55; Al -8.41 8.27 14.92; Al -2.79 8.23 14.92; Al -5.60 6.63 14.93; Al 0.00 6.69 14.94; Al -5.61 3.33 14.95; Al -2.75 1.80 14.97; N -8.31 8.24 16.79; N -2.79 8.12 16.79; N -5.51 6.69 16.82; N -8.43 11.73 16.83; N -5.56 12.98 16.84; N -2.64 1.91 16.90; Sc -3.73 9.93 17.21; Al -6.51 8.22 17.31; Al -6.62 11.50 17.37; Al -0.92 2.11 17.67; Al -1.16 8.00 17.68; Sc -6.27 4.94 17.75; Si -0.05 9.60 19.28; Si -1.32 3.48 19.79; Si -3.81 10.45 19.85; Ni -8.04 6.85 19.86; Ni -2.02 8.92 20.16; Ni -6.88 13.37 20.53; Si -1.58 1.25 20.67; Ni -3.25 2.73 20.77; Si -6.46 5.67 21.24; Si -3.93 8.39 21.26; Si -0.43 7.65 21.28; Si -7.74 8.78 21.32; Si -2.83 4.86 21.43; N -1.03 0.91 22.27; Si -1.85 9.17 22.77; Si -6.86 13.34 22.85; Si -8.15 6.82 22.94; Si -3.25 2.79 23.08; Ni -3.93 8.44 23.53; Ni -6.41 5.63 23.63; Ni -0.41 7.72 23.64; Ni -7.72 8.96 23.74; Ni -1.68 1.43 24.08; Si -3.69 10.48 24.59; Si -8.40 14.68 24.64; Si -1.25 3.51 24.79; Si -1.63 1.41 26.33"}, "notes_on_the_results": {"doubts": ["At one face or both, the electrode's atoms moved by a median of up to 0.6 Å against the film, so the energy includes its sliding or rearranging."]}, "run_times": ["r²SCAN+rVV10 relaxation of the film's bulk crystal in VASP (12 atoms): 1,844 s on 32 vCPUs (AMD EPYC).", "r²SCAN+rVV10, PBEsol, LDA, RPBE, TASK band edges of the film's bulk crystal in VASP (12 atoms): 82 s on 32 vCPUs (Intel Xeon).", "HSE06 band edges of the film's bulk crystal in VASP (12 atoms): 927 s on 32 vCPUs (AMD EPYC).", "r²SCAN+rVV10 Berry phases and PBEsol optical permittivity of the film's bulk crystal in VASP (12 atoms): 672 s on 32 vCPUs (AMD EPYC).", "r²SCAN+rVV10 relaxation of an electrode's bulk crystal in VASP (12 atoms): 1,356 s on 16 vCPUs (AMD EPYC).", "search for an interface's structure with the learned potential PET-MAD, 2 runs (135 atoms): 591 to 924 s each on 32 vCPUs (AMD EPYC, Intel Xeon).", "first relaxation of a capacitor with the learned potential PET-MAD, 8 runs (171 to 207 atoms): 16 to 23 s each on 8 vCPUs (AMD EPYC).", "r²SCAN+rVV10 relaxation of a capacitor in VASP, with steps from PET-MAD, 11 runs (171 to 207 atoms): 1,699 to 4,389 s each on 32 vCPUs (AMD EPYC, Intel Xeon).", "search for a defect's site with the learned potential PET-MAD, 2 runs (207 atoms): 290 to 305 s each on 32 vCPUs (Intel Xeon).", "r²SCAN+rVV10 single point of a capacitor in VASP, with Bader charges by critic2, 2 runs (207 atoms): 1,533 to 1,903 s each on 32 vCPUs (AMD EPYC, Intel Xeon).", "PBEsol, LDA, RPBE single points of a capacitor in VASP, 2 runs (207 atoms): 1,051 to 1,596 s each on 32 vCPUs (AMD EPYC, Intel Xeon).", "PBEsol single point of a capacitor in VASP, 2 runs (207 atoms): 1,782 to 1,832 s each on 32 vCPUs (AMD EPYC).", "r²SCAN+rVV10 single point of a capacitor with spin in VASP, 2 runs (207 atoms): 2,634 to 3,732 s each on 32 vCPUs (AMD EPYC).", "single points of a capacitor in VASP, with no result: 1,649 s on 32 vCPUs (Intel Xeon).", "r²SCAN+rVV10 band edges and Berry phase of a crystal that repeats the film's middle in VASP (12 atoms): 92 s on 32 vCPUs (AMD EPYC)."]}